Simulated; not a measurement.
{"property": "nucleation of a metal on a surface: a small cluster, flat against heaped", "metal": "Rh", "atoms": 2, "substrate": "monolayer MoTe₂", "series": ["Rh clusters on monolayer MoTe₂, by the number of atoms", "Clusters of 2 atoms on monolayer MoTe₂, by the metal", "Clusters of 2 Rh atoms, by the substrate"], "slab": "It's one free-standing layer. Its cell has 48 atoms.", "method": "Plane-wave PAW DFT, with a dipole correction, a 2×2 k-mesh and 0.03 eV of Gaussian smearing, from which the energies are extrapolated to none. r²SCAN+rVV10 (cutoff 450 eV) chose the structures. PBEsol (420 eV) and rev-vdW-DF2 (420 eV) relaxed those again wherever they give a value, with no wider search. Each of these has its own lattice constant. HSE06+D3(BJ) (420 eV) gives single points on r²SCAN+rVV10's structures. In the DFT code each final energy had a search for lower electronic states with collinear spins, which doesn't try every magnetic order. There is no spin–orbit, zero-point or thermal term, and no vibrations were calculated. The free atom is in each method's lowest state, which needn't be the real atom's.", "search": "The learned potentials PET-MAD-S v1.6.0 and PET-OMat-S v1.0.0 (with D3) and a third one relaxed 350 random, grown and altered starts, and any that split or came within 4.3 Å of its periodic image was dropped. r²SCAN+rVV10 at 450 eV on a 1×1 k-mesh shifted off Γ began to relax 12 of their low structures, and went on with 5, of which 4 had the full settings. A potential also chose some of the relaxations' steps, but every structure here ends on DFT's own forces (at most 0.06 eV/Å, or 0.08 in the other relaxed methods).", "definitions": "A cluster is heaped if an atom sits on top of others, or stands over 1.2 Å above one and clearly further from the slab, so an upright one counts. Any other is called flat, and can be tilted, puckered or even three-dimensional. Either may be a saddle. One under which a bond of the slab has parted counts apart, as reacted. Reactions, alloying and defects weren't searched for. But for their difference, the energies are of the lower of flat and heaped, and a positive binding is a gain.", "known_errors": "This method missed our own marks against measurements. In r²SCAN+rVV10, dimers' binding on metals had a median error of 47% (0.09 eV; always guessing the measured median gives 34%), too strong in 6 of 14, with the right sign in 10 of 11 changes over 0.1 eV. Lone atoms' binding, nearly all on metals, had a median error of 26% (0.53 eV; always guessing the measured median gives 15%), too strong in 21 of 26, with the right sign in 48 of 62 changes over 0.1 eV. Whether the flat cluster of six is the lower gave the observed wetting in 50 of 59 pairs, and wrongly said 'wets' in 9 and 'does not wet' in 0, while guessing that metals alone are wetted gets 50. No nitride, silica or passivated face was among these. A search of twice the effort from another seed, on 25 random pairs of this sort, ended over 0.1 eV lower for 8 of 129 structures and as much higher for 1 (by at most 1.2 eV, or 11% of that one's binding against free atoms). It found 6 forms that the first hadn't, and missed 3. With a denser mesh (and a metal one layer thicker) or a wider sheet, the binding per atom of 12 clusters of four against free atoms moved by at most 0.09 eV (2%). Heaped less flat moved by at most 0.11 eV (10% of its mean size), but for one case whose new search missed the lowest heap, by 2.0 eV.", "doubts": ["Some of these results are doubtful; see the notes after them."], "note": "Its heaped form reaches 2.4 Å deeper than the flat one, into the surface or a hollow of it, and so isn't a mound on top.", "energies_eV": {"binding per atom, against lone adatoms": {"r²SCAN+rVV10": 0.73, "PBEsol": 0.74, "rev-vdW-DF2": 0.78, "HSE06+D3(BJ)": 0.7}, "binding of the last atom, against a lone adatom": {"r²SCAN+rVV10": 1.47, "PBEsol": 1.47, "rev-vdW-DF2": 1.55, "HSE06+D3(BJ)": 1.4}, "energy per atom over the bulk metal": {"r²SCAN+rVV10": 1.99, "PBEsol": 2.01, "rev-vdW-DF2": 1.96}, "binding per atom, against free atoms": {"r²SCAN+rVV10": 3.8, "PBEsol": 4.66, "rev-vdW-DF2": 4.15, "HSE06+D3(BJ)": 3.58}}, "agreement_on_the_sign": {"binding per atom, against lone adatoms": "all 4 methods agree"}, "structures_in_r²SCAN+rVV10": {"surface_cell_ang": [[14.16, 0.0], [7.08, 12.26]], "flat": {"shape": "a line", "raised_atoms": 0, "distances_between_neighbours_ang": [2.62], "each_atom's_nearest_in_the_slab_ang": ["Te 2.47, Te 2.48, Te 2.55", "Te 2.56, Te 2.60"], "heights_over_the_clean_slab's_highest_atom_but_H_ang": [1.24, 1.87], "largest_move_of_a_slab_atom_but_H_ang": 0.2, "bader_charge_e": -0.31, "atoms'_Hirshfeld_moments_muB": [0.4, 1.2], "moment_of_the_cell_muB": 2.0, "highest_filled_and_lowest_empty_level_on_the_mesh_from_the_vacuum_eV": [-4.71, -4.16], "binding_within_the_cluster_lifted_off_and_frozen_eV": 1.98, "binding_of_that_frozen_cluster_to_the_slab_eV": 4.29, "distance_to_its_periodic_image_ang": 11.7, "atoms_from_its_middle_ang": ["Rh -0.80 0.99 -0.32", "Rh 0.80 -0.99 0.32"], "nearest_slab_atoms_ang": ["Te -0.93 -1.15 -1.56", "Te 1.02 2.20 -1.49", "Te -2.74 2.14 -1.51", "Te 2.60 -0.96 -1.56", "Mo -0.87 1.08 -3.26"]}, "heaped": {"shape": "a line", "raised_atoms": 1, "distances_between_neighbours_ang": [2.59], "each_atom's_nearest_in_the_slab_ang": ["Te 2.49, Te 2.49, Te 2.50, Mo 2.64", "Mo 2.44, Mo 2.47, Mo 2.48, Te 2.64, Te 2.77, Te 2.78"], "heights_over_the_clean_slab's_highest_atom_but_H_ang": [0.69, -1.18], "largest_move_of_a_slab_atom_but_H_ang": 0.56, "bader_charge_e": -0.73, "atoms'_Hirshfeld_moments_muB": [0.0, 0.0], "moment_of_the_cell_muB": 0.0, "highest_filled_and_lowest_empty_level_on_the_mesh_from_the_vacuum_eV": [-4.74, -4.13], "binding_within_the_cluster_lifted_off_and_frozen_eV": 2.03, "binding_of_that_frozen_cluster_to_the_slab_eV": 5.56, "distance_to_its_periodic_image_ang": 12.8, "atoms_from_its_middle_ang": ["Rh -0.77 0.44 0.94", "Rh 0.77 -0.44 -0.94"], "nearest_slab_atoms_ang": ["Mo -1.24 0.74 -1.64", "Mo 0.79 -2.87 -1.43", "Mo 2.88 0.76 -1.43", "Te -1.03 -1.99 0.50", "Te 1.21 1.89 0.49", "Te -2.86 1.66 0.29", "Te 2.76 -1.58 0.38", "Te 2.52 -1.45 -3.08", "Te -0.96 -1.51 -3.21", "Te 0.84 1.60 -3.22"]}}, "states_in_HSE06+D3(BJ)": {"flat": {"moment_of_the_cell_muB": 2.0, "highest_filled_and_lowest_empty_level_on_the_mesh_from_the_vacuum_eV": [-4.9, -3.72]}, "heaped": {"moment_of_the_cell_muB": 0.0, "highest_filled_and_lowest_empty_level_on_the_mesh_from_the_vacuum_eV": [-4.91, -3.91]}, "clean slab": {"band_edges_from_the_vacuum_on_a_3x3_mesh_through_Gamma_eV": [-5.21, -3.7]}}, "lone_adatom": {"binding_against_the_free_atom_eV": {"r²SCAN+rVV10": 3.06, "PBEsol": 3.93, "rev-vdW-DF2": 3.37, "HSE06+D3(BJ)": 2.88}, "in_r²SCAN+rVV10": {"each_atom's_nearest_in_the_slab_ang": ["Te 2.49, Te 2.49, Te 2.49"], "heights_over_the_clean_slab's_highest_atom_but_H_ang": [1.2], "largest_move_of_a_slab_atom_but_H_ang": 0.2, "bader_charge_e": -0.24, "atoms'_Hirshfeld_moments_muB": [0.5], "moment_of_the_cell_muB": 1.0, "highest_filled_and_lowest_empty_level_on_the_mesh_from_the_vacuum_eV": [-4.8, -4.52]}}, "free_atom's_unpaired_electrons": {"r²SCAN+rVV10": 3.0, "PBEsol": 3.0, "rev-vdW-DF2": 3.0, "HSE06+D3(BJ)": 3.0}, "bulk_metal_cohesive_energy_eV": {"r²SCAN+rVV10": 5.79, "PBEsol": 6.68, "rev-vdW-DF2": 6.11}, "clean_slab_in_r²SCAN+rVV10": {"band_edges_from_the_vacuum_on_a_3x3_mesh_through_Gamma_eV": [-5.07, -3.9]}, "notes_on_the_results": {"doubts": ["An atom of the heaped cluster lies 1.2 Å below the slab's highest atom but H, and so in the surface or a hollow of it.", "With 2 Rh, a flat structure that was about 1.3 eV lower on the rough settings didn't keep that form as it was relaxed further. So the flat one that is left lies high, and the energies that would rest on it are left out."]}, "run_times": ["relaxations with a learned potential, and not DFT, 6 runs (49 to 50 atoms): 1 to 13 s each on one shared H100.", "search for a cluster's structures on the learned potential PET-MAD-S v1.6.0, 2 runs (49 to 50 atoms): 86 to 219 s each on 8 vCPUs (AMD EPYC, Intel Xeon).", "search for a cluster's structures on the learned potential PET-OMat-S v1.0.0, 2 runs (49 to 50 atoms): 44 to 252 s each on 8 vCPUs (AMD EPYC, Intel Xeon).", "r²SCAN+rVV10 points of a first look at a cluster, in the DFT code, 7 runs (49 to 50 atoms): 220 to 595 s each on 8 vCPUs (AMD EPYC, AMD EPYC 9755, Intel Xeon).", "r²SCAN+rVV10 points of a first look at a cluster (first steps chosen on PET-MAD-S v1.6.0, corrected to them), in the DFT code, 4 runs (49 to 50 atoms): 179 to 585 s each on 8 vCPUs (AMD EPYC, AMD EPYC 9755, Intel Xeon).", "r²SCAN+rVV10 points of a first look at a cluster (first steps chosen on PET-OMat-S v1.0.0, corrected to them), in the DFT code, 5 runs (49 to 50 atoms): 621 to 950 s each on 8 vCPUs (AMD EPYC, AMD EPYC 9755, Intel Xeon).", "r²SCAN+rVV10 points that relax a cluster, in the DFT code, 4 runs (49 to 50 atoms): 143 to 1,703 s each on 8 vCPUs (AMD EPYC 9755, Intel Xeon).", "r²SCAN+rVV10 points that relax a cluster, with the search for lower states, in the DFT code, 4 runs (49 to 50 atoms): 582 to 2,382 s each on 16 vCPUs (AMD EPYC 9755, Intel Xeon, Intel Xeon Platinum 8488C).", "r²SCAN+rVV10 points that relax a cluster (first steps chosen on PET-MAD-S v1.6.0, corrected to them), in the DFT code (50 atoms): 450 s on 8 vCPUs (AMD EPYC 9755).", "r²SCAN+rVV10 points that relax a cluster (first steps chosen on PET-OMat-S v1.0.0, corrected to them), in the DFT code (50 atoms): 385 s on 8 vCPUs (AMD EPYC).", "r²SCAN+rVV10 points that relax a cluster, with the search for lower states (first steps chosen on PET-MAD-S v1.6.0, corrected to them), in the DFT code (50 atoms): 354 s on 16 vCPUs (AMD EPYC).", "PBEsol points that relax a cluster, with the search for lower states (first steps chosen on PET-MAD-S v1.6.0, corrected to them), in the DFT code (50 atoms): 225 s on 16 vCPUs (AMD EPYC).", "rev-vdW-DF2 points that relax a cluster, with the search for lower states (first steps chosen on PET-MAD-S v1.6.0, corrected to them), in the DFT code (50 atoms): 311 s on 16 vCPUs (AMD EPYC).", "HSE06+D3(BJ) single point of a cluster on its slab, with the search for lower states, in the DFT code, 3 runs (49 to 50 atoms): 72 to 106 s each on one H100.", "r²SCAN+rVV10 single points of a cluster lifted off its slab, with the search for lower states, in the DFT code, 2 runs (2 atoms): 443 to 484 s each on 8 vCPUs (Intel Xeon).", "PBEsol points that relax a cluster, with the search for lower states, in the DFT code, 2 runs (49 to 50 atoms): 250 to 349 s each on 16 vCPUs (AMD EPYC, Intel Xeon).", "rev-vdW-DF2 points that relax a cluster, with the search for lower states, in the DFT code, 2 runs (49 to 50 atoms): 183 to 222 s each on 16 vCPUs (AMD EPYC).", "r²SCAN+rVV10 scan of a sheet's lattice constant in the DFT code (3 atoms): 17 s on 8 vCPUs (AMD EPYC).", "r²SCAN+rVV10 relaxation of a clean slab (48 atoms): 267 s on 16 vCPUs (AMD EPYC).", "test of whether clusters break a slab's bonds, on the learned potential PET-MAD-S v1.6.0 (52 atoms): 96 s on 4 vCPUs (Intel Xeon).", "test of whether clusters break a slab's bonds, on the learned potential PET-OMat-S v1.0.0 (52 atoms): 69 s on 4 vCPUs (Intel Xeon).", "drawing of a cluster's random starts, 14 runs (49 to 54 atoms): 2 to 5 s each on 4 vCPUs (AMD EPYC, Intel Xeon).", "PBEsol scan of a sheet's lattice constant in the DFT code (3 atoms): 17 s on 8 vCPUs (AMD EPYC).", "PBEsol relaxation of a clean slab, 2 runs (48 atoms): 13 to 83 s each on 16 vCPUs (AMD EPYC).", "rev-vdW-DF2 scan of a sheet's lattice constant in the DFT code (3 atoms): 22 s on 8 vCPUs (AMD EPYC).", "rev-vdW-DF2 relaxation of a clean slab, 2 runs (48 atoms): 18 to 296 s each on 16 vCPUs (AMD EPYC, Intel Xeon).", "r²SCAN+rVV10 single point of a clean slab, with the search for lower states, in the DFT code (48 atoms): 233 s on 16 vCPUs (AMD EPYC).", "r²SCAN+rVV10 states of a free atom in the DFT code (1 atoms): 35 s on 8 vCPUs (AMD EPYC).", "r²SCAN+rVV10 relaxation of a bulk metal in the DFT code (1 atoms): 9 s on 8 vCPUs (AMD EPYC).", "r²SCAN+rVV10 single point of a clean slab, for its band edges, in the DFT code (48 atoms): 7 s on one H200.", "PBEsol single point of a clean slab, with the search for lower states, in the DFT code (48 atoms): 52 s on 16 vCPUs (AMD EPYC).", "PBEsol states of a free atom in the DFT code (1 atoms): 15 s on 8 vCPUs (AMD EPYC).", "PBEsol relaxation of a bulk metal in the DFT code (1 atoms): 8 s on 8 vCPUs (AMD EPYC).", "rev-vdW-DF2 single point of a clean slab, with the search for lower states, in the DFT code (48 atoms): 66 s on 16 vCPUs (AMD EPYC).", "rev-vdW-DF2 states of a free atom in the DFT code (1 atoms): 26 s on 8 vCPUs (AMD EPYC).", "rev-vdW-DF2 relaxation of a bulk metal in the DFT code (1 atoms): 8 s on 8 vCPUs (AMD EPYC).", "HSE06+D3(BJ) single point of a clean slab, with the search for lower states, in the DFT code (48 atoms): 43 s on one H200.", "HSE06+D3(BJ) states of a free atom in the DFT code (1 atoms): 34 s on 8 vCPUs (AMD EPYC).", "HSE06+D3(BJ) single point of a clean slab, for its band edges, in the DFT code (48 atoms): 14 s on one H200."]}